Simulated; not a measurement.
{"reaction": "Pt(MeCp)(CH3)3 + Br → Pt(cyclo[C(CH2)CHCHCHCH])(CH3)3 + HBr", "what": "Abstraction in the gas: Br takes H from C.", "abbreviations": {"MeCp": "methylcyclopentadienyl, C6H7"}, "about": "One reaction of two uncharged molecules in the gas. The first is a precursor for atomic layer or chemical vapour deposition, a fragment of one or the product of its earlier exchanges, and the other a co-reactant, etchant, by-product or radical that it may meet. Such reactions run where doses overlap, and are only analogues of those on a surface. The reaction was listed by rule, so the same pair may react faster in another way, and its molecules may never have been made. Each is taken as a monomer, though some, such as BH3 and many of Al's, dimerise. Formulas show which atoms are joined, and no multiple bonds.", "method": {"program": "PySCF 2.15.1, in Gaussian basis sets with density fitting. Elements beyond Kr have scalar-relativistic core potentials, and lighter ones no relativity.", "search": "The learned potential OrbMol-v2 searched each molecule's shapes, conformers and spins. It sought the path from random guesses with the bonds half made, and by drawing the free molecules together, and followed each saddle down on both sides. Isomers of one complex are taken to interconvert freely.", "structures": "The lowest few forms of each molecule and the lowest path's saddles were relaxed in ωB97X-D3(BJ), in def2-TZVP with def2-SVP on C and H. So were that path's intermediates, and the reactants' complex and the deepest one where the potential binds them by over 34 kJ/mol, in one whole spin. That functional also gave the harmonic vibrations (by finite differences), the dipoles, the Mayer bond orders and the Hirshfeld charges, whose free atoms are spherical, spin-restricted Hartree–Fock ones.", "energies": "Single points on those structures in def2-TZVPD, with no counterpoise correction. ωB97M-V is the main method, and each molecule has the spin that is lowest in it. Open shells are unrestricted, and so is a singlet saddle, pair's complex or molecule with a partly filled d shell, where ωB97X-D3(BJ) finds that lower. Those states were tested for stability only in that functional, from which the others start. The d⁰ molecules of Cr, Ru and Os were tested too, unless a doubt says otherwise, but are taken as open shells only where all four functionals prefer that by 8 kJ/mol or more, since exact exchange favours it. Other singlet molecules are restricted and untested. r²SCAN has no exact exchange, and usually puts barriers too low. Spin–orbit coupling is left out, but for the levels of free O, OH and halogen atoms, which are from separate first-order PBE0 runs in our DFT code.", "thermal_terms": "Ideal gases at 1 bar, of rigid rotors with unscaled harmonic vibrations, each in one conformer. The entropy of modes under about 100 cm⁻¹ is damped by Grimme's formula. All the methods share these terms.", "rates": "Transition-state theory from the free reactants over each saddle, with Eckart's tunnelling. That is in series with their meeting, as hard spheres 5 Å across, and with the products' parting, by detailed balance with such a meeting (or for a single product, with its falling apart at kT/h). They're forward rates, in the limit of high pressure, with any complex in a steady state. An error of 10 kJ/mol changes one eightfold at 300 °C. The shared entropies' error can be tenfold too, and isn't in the spread."}, "known_errors": ["Against measurements on small molecules, ωB97M-V missed three of our five marks. Its reaction enthalpies are off by 7 kJ/mol on average (8%) in 27 cases with no transition metal, which passed, and by 20 (24%) in 14 with one, which missed. Its 16 rates of abstraction are off threefold on average, which passed. Its 12 other rates are off twentyfold, and their changes between like cases by 106%, which missed. The worst are its only two of transition metals: Ti(NMe2)4 with NH3 is ten million times too slow, for no known reason, and Fe(CO)4 with H2, which changes spin, 20,000 times too fast. Its 20 activation energies are off by 7 kJ/mol (42%), which missed. In that order CCSD(T), which lacks that Ti case, is off by 6%, 16%, elevenfold, eightfold and 21%. Four more cases have no calculated rate. Nearly all the rates are of silanes and germanes, and none is of Mo, W, Ru, Rh or Ir, nor of an exchange between centres, a silylation, an addition to an oxo or a transfer of O.", "In 47 random cases with a rate, most of them small, a separate search from other random starts gave one over ten times higher in 1 (2%), by 300,000 times, and over ten times lower in 2.", "DFT refines only the potential's lowest saddle for a stage, unless that fails. "], "molecules": {"Pt(MeCp)(CH3)3": {"spin": "singlet", "reacting_bonds": ["C–H 1.10 Å, order 0.95"], "charges_e": ["Pt +0.49", "C -0.11"], "dipole_D": 1.75, "symmetry_number": 1}, "Br": {"spin": "doublet", "dipole_D": 0.0, "symmetry_number": 1}, "Pt(cyclo[C(CH2)CHCHCHCH])(CH3)3": {"spin": "doublet", "charges_e": ["Pt +0.49"], "dipole_D": 1.18, "symmetry_number": 1}, "HBr": {"spin": "singlet", "reacting_bonds": ["Br–H 1.42 Å, order 0.99"], "charges_e": ["Br -0.10"], "dipole_D": 0.95, "symmetry_number": 1}}, "reaction_enthalpy_at_298_K_kJ_mol": {"ωB97M-V": 28.8, "PW6B95-D3(BJ)": 15.5, "PBE0-D3(BJ)": 12.4, "r²SCAN-D4": -4.2, "range": "33.0 kJ/mol, 217% of their mean size", "signs": "differ"}, "of_which_zero_point_kJ_mol": -19.4, "reaction_entropy_at_298_K_J_mol_K": 25.3, "ωB97M-V_reaction_free_energy_at_1_bar_kJ_mol": {"100 °C": 18.9, "200 °C": 15.5, "300 °C": 11.8, "400 °C": 8.0}, "paths": [{"whole_spin": "doublet", "tries": 208, "path": "The lowest found. A lower one may exist.", "stages": [{"saddle_between": "the reactants' complex and the products' complex, by descents on the potential, whose saddle is like this one", "imaginary_mode_cm-1": "201i", "enthalpy_over_the_free_reactants_at_298_K_kJ_mol": {"ωB97M-V": 19.1, "PW6B95-D3(BJ)": -2.6, "PBE0-D3(BJ)": -14.8, "r²SCAN-D4": -33.1, "range": "52.2 kJ/mol, 300% of their mean size", "signs": "differ"}, "of_which_zero_point_kJ_mol": -16.6, "entropy_at_298_K_J_mol_K": -126.7, "parting": ["C–H 1.58 Å, order 0.29"], "forming": ["Br–H 1.54 Å, order 0.74"], "charge_on_the_first_reactants_atoms_e": 0.24, "spin_on_them": 0.79, "structure_Å": "Pt 0.00 0.00 0.00; C -1.25 -0.41 1.57; H -2.30 -0.43 1.27; H -1.11 0.37 2.34; H -0.98 -1.39 2.00; C -1.54 1.11 -0.75; H -1.27 1.45 -1.76; H -2.48 0.54 -0.82; H -1.71 1.99 -0.11; C -0.88 -1.61 -0.90; H -0.67 -1.57 -1.98; H -1.97 -1.64 -0.74; H -0.45 -2.54 -0.48; C 2.10 0.59 -2.57; H 1.68 1.46 -3.08; H 2.12 -0.34 -3.13; H 3.61 0.97 -2.79; C 1.98 0.52 -1.14; C 2.22 -0.64 -0.31; H 2.49 -1.63 -0.67; C 2.07 -0.27 1.05; H 2.20 -0.92 1.91; C 1.72 1.13 1.09; H 1.55 1.72 1.99; C 1.67 1.61 -0.24; H 1.44 2.63 -0.55; Br 5.09 1.34 -3.02"}], "lowest_complexes_found": [{"what": "the reactants' complex", "enthalpy_over_the_free_reactants_at_298_K_kJ_mol": {"ωB97M-V": -62.9, "PW6B95-D3(BJ)": -72.1, "PBE0-D3(BJ)": -80.7, "r²SCAN-D4": -101.4, "range": "38.5 kJ/mol, 49% of their mean size", "signs": "agree"}, "entropy_at_298_K_J_mol_K": -112.6, "parting": ["C–H 1.11 Å, order 0.93"], "forming": ["Br–H 3.12 Å, order 0.00"], "other_bonds_between_the_two": ["Pt–Br 2.50 Å, order 0.65"], "charge_on_the_first_reactants_atoms_e": 0.37, "spin_on_them": 0.97}]}], "rates": {"°C": [100, 200, 300, 400], "log10_rate_constant_cm3_per_molecule_and_s": {"ωB97M-V": [-15.8, -15.1, -14.6, -14.2], "PW6B95-D3(BJ)": [-12.7, -12.7, -12.6, -12.5], "PBE0-D3(BJ)": [-11.1, -11.3, -11.5, -11.6], "r²SCAN-D4": [-9.6, -9.7, -10.0, -10.2], "range": [6.2, 5.4, 4.6, 4.0]}, "ωB97M-V_log10_chance_per_collision": [-6.2, -5.5, -5.1, -4.8], "ωB97M-V_limited_at_300_°C_by": "a saddle", "ωB97M-V_tunnelling_factor_at_the_highest_saddle": [1.0, 1.0, 1.0, 1.0]}, "run_times": ["search over shapes, conformers and spins, with the learned potential OrbMol-v2, 2 runs (25 to 26 atoms): 103 to 144 s each on 16 vCPUs (AMD EPYC, Intel Xeon).", "ωB97X-D3(BJ) relaxations and vibrations, and single points in four functionals, in PySCF, 2 runs (25 to 26 atoms): 2,424 to 5,973 s each on 8 vCPUs (AMD EPYC, Intel Xeon).", "ωB97X-D3(BJ) relaxations and vibrations, and single points in four functionals, in PySCF, 2 runs (1 to 2 atoms): 7 to 10 s each on 4 vCPUs (AMD EPYC).", "search over shapes, conformers and spins, with the learned potential OrbMol-v2 (2 atoms): 14 s on 4 vCPUs (AMD EPYC).", "search for a reaction's path, with the learned potential OrbMol-v2, 2 runs (27 atoms): 1,010 to 1,241 s each on 16 vCPUs (AMD EPYC).", "ωB97X-D3(BJ) saddle search and vibrations, and single points in four functionals, in PySCF (27 atoms): 7,019 s on 16 vCPUs (AMD EPYC).", "ωB97X-D3(BJ) relaxation of a complex, its vibrations, and single points in four functionals, in PySCF (27 atoms): 4,690 s on 16 vCPUs (AMD EPYC)."]}